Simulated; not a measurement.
{"formula": "SrGa2(P2O7)2", "space_group": "P-1", "property": "Raman spectrum", "method": {"name": "harmonic modes at Γ, from force constants, Born charges and Raman tensors by perturbation theory in r²SCAN, with Placzek's formula for a powder's areas at 532 nm and 300 K, off resonance", "program": "The DFT code, with our own scripts for the modes, their symmetries and their areas", "known_error": "In our tests on 40 insulators, half of 110 measured Raman lines were met within 1.4%, and nine in ten within 7%; the line of largest area was the one that is measured strongest in 8 of 10 crystals (whose spectra we took from memory), and no efficiency was set against a measured one."}, "notes": ["Strongest means of largest area. Widths aren't calculated, and a narrow line may stand taller.", "Only a few kinds of bond are examined in naming a mode's motion, so it may also stretch others.", "The remaining notes are on the crystal's structure and ground state.", "The gap in r²SCAN is typically 20 to 30% too narrow, by our tests."], "caution": "Some of these results are doubtful; see the notes after them.", "values": {"lines_allowed_by_symmetry": 27, "strongest_line_cm-1": 1111, "strongest_line_percent_of_area": 11, "strongest_line_efficiency_1e-9_per_cm_per_sr": 17, "total_efficiency_1e-9_per_cm_per_sr": 160, "lines": [{"frequency_cm-1": 103, "symmetry": "Ag", "area_percent_of_strongest": 28, "kinetic_energy_and_motion": "O 75%, P 25%"}, {"frequency_cm-1": 138, "symmetry": "Ag", "area_percent_of_strongest": 18, "kinetic_energy_and_motion": "O 89%"}, {"frequency_cm-1": 155, "symmetry": "Ag", "area_percent_of_strongest": 9, "kinetic_energy_and_motion": "O 84%, P 16%"}, {"frequency_cm-1": 191, "symmetry": "Ag", "area_percent_of_strongest": 20, "kinetic_energy_and_motion": "O 76%, P 24%; shifts P₂O₇ groups"}, {"frequency_cm-1": 211, "symmetry": "Ag", "area_percent_of_strongest": 15, "kinetic_energy_and_motion": "O 82%, P 18%"}, {"frequency_cm-1": 238, "symmetry": "Ag", "area_percent_of_strongest": 69, "kinetic_energy_and_motion": "O 79%, P 21%"}, {"frequency_cm-1": 256, "symmetry": "Ag", "area_percent_of_strongest": 43, "kinetic_energy_and_motion": "O 79%, P 21%"}, {"frequency_cm-1": 271, "symmetry": "Ag", "area_percent_of_strongest": 10, "kinetic_energy_and_motion": "O 87%; bends P₂O₇ groups"}, {"frequency_cm-1": 334, "symmetry": "Ag", "area_percent_of_strongest": 11, "kinetic_energy_and_motion": "O 93%; bends P₂O₇ groups"}, {"frequency_cm-1": 361, "symmetry": "Ag", "area_percent_of_strongest": 42, "kinetic_energy_and_motion": "O 83%, P 17%; bends P₂O₇ groups"}, {"frequency_cm-1": 401, "symmetry": "Ag", "area_percent_of_strongest": 73, "kinetic_energy_and_motion": "O 84%, P 16%; bends P₂O₇ groups"}, {"frequency_cm-1": 421, "symmetry": "Ag", "area_percent_of_strongest": 29, "kinetic_energy_and_motion": "O 94%; bends P₂O₇ groups"}, {"frequency_cm-1": 466, "symmetry": "Ag", "area_percent_of_strongest": 47, "kinetic_energy_and_motion": "O 94%; bends P₂O₇ groups"}, {"frequency_cm-1": 496, "symmetry": "Ag", "area_percent_of_strongest": 18, "kinetic_energy_and_motion": "O 74%, P 26%; bends P₂O₇ groups"}, {"frequency_cm-1": 521, "symmetry": "Ag", "area_percent_of_strongest": 23, "kinetic_energy_and_motion": "O 75%, P 25%; bends P₂O₇ groups"}, {"frequency_cm-1": 538, "symmetry": "Ag", "area_percent_of_strongest": 19, "kinetic_energy_and_motion": "O 74%, P 26%; bends P₂O₇ groups"}, {"frequency_cm-1": 566, "symmetry": "Ag", "area_percent_of_strongest": 30, "kinetic_energy_and_motion": "O 84%, P 16%; bends P₂O₇ groups"}, {"frequency_cm-1": 581, "symmetry": "Ag", "area_percent_of_strongest": 30, "kinetic_energy_and_motion": "O 74%, P 26%; bends P₂O₇ groups"}, {"frequency_cm-1": 629, "symmetry": "Ag", "area_percent_of_strongest": 53, "kinetic_energy_and_motion": "O 77%, P 23%; bends P₂O₇ groups"}, {"frequency_cm-1": 773, "symmetry": "Ag", "area_percent_of_strongest": 80, "kinetic_energy_and_motion": "O 51%, P 49%; stretches P–O symmetrically"}, {"frequency_cm-1": 933, "symmetry": "Ag", "area_percent_of_strongest": 23, "kinetic_energy_and_motion": "O 78%, P 22%; stretches P–O"}, {"frequency_cm-1": 1007, "symmetry": "Ag", "area_percent_of_strongest": 4, "kinetic_energy_and_motion": "O 79%, P 21%; stretches P–O antisymmetrically"}, {"frequency_cm-1": 1034, "symmetry": "Ag", "area_percent_of_strongest": 20, "kinetic_energy_and_motion": "O 68%, P 32%; stretches P–O antisymmetrically"}, {"frequency_cm-1": 1055, "symmetry": "Ag", "area_percent_of_strongest": 33, "kinetic_energy_and_motion": "O 64%, P 36%; stretches P–O antisymmetrically"}, {"frequency_cm-1": 1111, "symmetry": "Ag", "area_percent_of_strongest": 100, "kinetic_energy_and_motion": "O 78%, P 22%; stretches P–O"}, {"frequency_cm-1": 1148, "symmetry": "Ag", "area_percent_of_strongest": 41, "kinetic_energy_and_motion": "O 63%, P 37%; stretches P–O antisymmetrically"}, {"frequency_cm-1": 1242, "symmetry": "Ag", "area_percent_of_strongest": 36, "kinetic_energy_and_motion": "O 62%, P 38%; stretches P–O antisymmetrically"}], "optical_modes_by_where_symmetry_allows_them": {"Raman": "27Ag", "infrared": "33Au"}, "mean_electronic_permittivity": 2.77}, "structure": {"cell": {"a": 4.741, "b": 7.08, "c": 7.732, "alpha": 90.03, "beta": 87.32, "gamma": 73.15}, "sites": [["Sr", "1a", 0, 0, 0], ["Ga", "1b", 0, 0, 0.5], ["Ga", "1e", 0.5, 0.5, 0], ["P", "2i", 0.0362, 0.3766, 0.2434], ["P", "2i", 0.384, 0.2342, 0.6961], ["O", "2i", 0.0961, 0.1836, 0.3372], ["O", "2i", 0.117, 0.6453, 0.9235], ["O", "2i", 0.1777, 0.103, 0.7008], ["O", "2i", 0.1912, 0.4525, 0.6455], ["O", "2i", 0.317, 0.4319, 0.2072], ["O", "2i", 0.3748, 0.8154, 0.4429], ["O", "2i", 0.4896, 0.2433, 0.8809]], "relaxed_in": "r²SCAN", "starting_structure": "a guess, made by putting other elements into another crystal's structure, and relaxing or resizing it with learned potentials"}, "ground_state": {"method": "r²SCAN", "program": "dft", "energy_above_hull_meV_per_atom": 0, "magnetic_order": "none"}, "notes_on_the_results": {"notes": ["The line at 773 cm⁻¹ is 80% as strong as the strongest, so the calculation's error could make them change places.", "In the vibration at 1111 cm⁻¹, with the largest move of an atom taken as 0.1 Å, the first-order changes of length include −0.04 to +0.13 Å for P–O (1.50 to 1.61 Å long, and changing most at 1.51), −0.08 to +0.01 Å for Ga–O (1.91 to 2.05 Å long, and changing most at 1.91) and −0.02 to 0.00 Å for Sr–O (2.47 to 2.73 Å long, and changing most at 2.73).", "For the three strongest lines, the sites with at least 15% of the kinetic energy are: O5 (38%) and O1 (26%) in the Ag line at 1111 cm⁻¹; P1 (25%), P2 (24%) and O4 (19%) in the Ag line at 773 cm⁻¹; O3 (23%) and O5 (19%) in the Ag line at 401 cm⁻¹. An element's sites are numbered in the structure's order.", "A separate calculation of its harmonic spectrum, by frozen waves, found no imaginary mode at its own wavevectors."]}, "run_times": {"this_property": ["r²SCAN DFPT Γ-point phonons, permittivity and Born charges with their ground state (21 atoms, 40 k-points, further k-points of its own for the field's response): 60 s on 16 vCPUs (Intel Xeon).", "r²SCAN DFPT Raman tensors and χ⁽²⁾ with their ground state (21 atoms, 24 k-points, 45-point k-mesh for the density and further k-points of its own for the field's response): 46 s on 16 vCPUs (Intel Xeon).", "Together these used 28 vCPU-minutes."]}}